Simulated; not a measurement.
{"material": "P6₃/mmc Cr₂AlC(0001) on I-42m Zr₃GeO₈(101)", "family": "metals on semiconductors and insulators", "design": {"substrate": "Zr3GeO8", "film": "Cr2AlC", "fit": 1}, "method": "One abrupt interface between two stoichiometric slabs in vacuum, at 0 K, with the film strained to the substrate. Indices are on the axes of each space group's standard setting. Each crystal was relaxed beforehand in r²SCAN+rVV10 in VASP. The learned potential PET-MAD ranked its faces and endings, and with D3 chose the arrangement, and but for magnetic metals and some other magnets set the film's thinning and inner displacements and each slab's far face, which DFT holds as they are. r²SCAN+rVV10 in our DFT code (PAW, 480 eV, dipole correction) relaxed up to 6 Å on each side of the interface, and the same atoms of each slab alone, for up to three pairs of endings. The values are those of the pair with the highest work of separation less the cost of its two cuts, which is the potential's less what the bare slabs gain in DFT. Band edges are those of the unstrained bulk crystals in HSE06, plus any spin–orbit shift from r²SCAN in VASP, lined up by the atoms' potentials in each slab's middle, and followed to the interface along any field there.", "check_against_measurements": {"summary": "The barriers were compared with published measurements on 249 pairs, whatever face was measured and with a pair's two barriers related by its measured gap, and were 0.45 eV off for electrons and 0.53 for holes (root mean square), with the largest misses on wide gaps. Their differences between two substrates under one metal beat predicting none, though for electrons only narrowly without the gaps of over 5 eV, but those between two metals on one substrate didn't: they were 0.44 eV off against 0.38, though 70% of those measured at 0.2 eV or more had the right sign. The works were compared with those of 62 pairs, mostly from liquid drops on ceramics or glass and then raised by 28% (the median by which the solid metals' calculated surface energies exceed their liquids' measured surface tensions), and were 0.76 J/m² too high on average, most of all on nitrides, SiC and diamond, and their differences were worse than predicting none (1.04 against 0.54 J/m²). The dipole is unchecked. Where two metals' barriers were calculated to differ by 0.65 eV or more, the measured difference was typically a third of that, so a ranking of metals is the calculation's, and may not hold in real contacts. The 25 electron barriers that were calculated at 0.6 eV or less, with 1.5 eV or more for holes, were 0.5 eV too low on average. About a fifth of the library was added after this comparison: most of its magnets, ordered alloys and semimetals, every crystal of over 24 atoms, and those with Pr, Nd or a noble gas. Eleven electron barriers with those metals, seven of them Cr's, were then 0.77 eV off, or 0.43 without Cr on BN, which was 2.2 eV too low. Three more were stopped unfinished.", "properties": {"electron barrier": {"bar": "missed, with an error in a change of substrate of 0.63 eV, against a bar of 0.40 and 1.31 for predicting no change", "least_change_taken_as_resolved": "0.65 eV"}, "hole barrier": {"bar": "missed, with an error in a change of substrate of 0.80 eV, against a bar of 0.40 and 1.71 for predicting no change", "least_change_taken_as_resolved": "0.8 eV"}}, "failed": {"a barrier's change between two metals on one substrate": "an error of 0.44 eV, against a bar of 0.40 and 0.38 for predicting no change", "work of separation": "an error in a change of 1.04 J/m², against a bar of 0.45 and 0.54 for predicting no change"}}, "known_limit": "Against measurements of liquid metals on crystals with a gap, this method's works of separation did worse than predicting no change. They are those of ideal, clean faces, and can be many times the measured ones, above all on diamond, SiC and nitrides. Our DFT code often warns that a k-mesh, which is shifted off Γ, lacks the crystal's symmetry. For 107 bulk crystals with that warning, the HSE06 gaps were within 0.1 eV of VASP's. Its effect on the slabs is untested.", "warnings": ["Cr₂AlC is taken to have no magnetic order, and so has no spin here, whether or not r²SCAN would give it a moment.", "Nothing tests how far the two crystals would react in time, or whether this interface could be grown. Other faces, endings or oxygen contents can give very different values."], "substrate": {"formula": "Zr3GeO8", "space_group": "I-42m", "lattice_lengths_A": [5.009, 5.009, 10.454], "face": "(101)", "cells_in_the_ending": 1, "outer_planes_before_relaxing": "ZrO, O₂ at 0.8 Å, Ge at 1.4 Å, O₂ at 2.0 Å", "on_the_relaxed_bare_face": "each element's outermost atom lies at a depth of 0.0 Å for O, 0.6 Å for Zr and 1.2 Å for Ge", "hse06_gap_eV": 5.72, "r2scan_rvv10_gap_without_spin_orbit_coupling_eV": 4.58, "spin_orbit_coupling_included": true, "bare_ionisation_energy_eV": 7.28, "bare_electron_affinity_eV": 1.57}, "film": {"formula": "Cr2AlC", "space_group": "P6_3/mmc", "lattice_lengths_A": [2.824, 2.824, 12.603], "face": "(0001)", "cells_in_the_ending": 1, "outer_planes_before_relaxing": "Cr, C at 1.1 Å, Cr at 2.1 Å", "on_the_relaxed_bare_face": "each element's outermost atom lies at a depth of 0.0 Å for Cr, 1.0 Å for C and 4.1 Å for Al", "note": "The lattice lengths are the unstrained crystal's, and the bare levels the strained film's.", "bare_work_function_eV": 4.66}, "fit": "8 cells of Cr₂AlC(0001) on 2 of Zr₃GeO₈(101), with [1-100] along [010], in 58.1 Å² and 160 atoms; the film is strained by +2.6% and +2.4% in the plane and −2.1% along its normal", "values": {"electron_barrier_eV": 1.31, "hole_barrier_eV": 4.41, "work_of_separation_J_per_m2": 2.24, "shortest_distance_across_A": 1.95, "interface_dipole_eV": 1.78}, "standard_errors": {"work_of_separation_J_per_m2": 0.03, "electron_barrier_eV": 0.25, "hole_barrier_eV": 0.25, "interface_dipole_eV": 0.33, "shortest_distance_across_A": 0.04}, "definitions": {"electron_barrier_eV": "The substrate's conduction edge less the Fermi level.", "hole_barrier_eV": "The Fermi level less the substrate's valence edge.", "work_of_separation_J_per_m2": "The energy to part the interface into two relaxed slabs, with the film still strained.", "shortest_distance_across_A": "The shortest distance between an atom of the substrate and one of the film.", "interface_dipole_eV": "How far joining raises the film's levels against the substrate's, from where a common vacuum level puts them.", "standard_errors": "Rough allowances for tied endings, a field in a slab, charge in r²SCAN's bands or a semimetal's gap on the k-mesh. They aren't statistical, and leave out the method's own error."}, "search": ["the learned potential PET-MAD, with D3's dispersion, relaxed 96 placings of 6 pairs of endings, and has a work of separation of 2.28 J/m² for this one", "Zr₃GeO₈ ends, before relaxing and in one cell of its face, in ZrO, O₂ at 0.8 Å, Ge at 1.4 Å, O₂ at 2.0 Å", "Cr₂AlC ends, before relaxing and in one cell of its face, in Cr, C at 1.1 Å, Cr at 2.1 Å"], "other_endings": ["in the same DFT with Zr₃GeO₈ ending in ZrO, O at 0.3 Å, ZrO at 1.2 Å, O₂ at 1.8 Å, which ranks 0.07 J/m² behind: electron barrier 1.81 eV, hole barrier 3.90 eV, dipole +1.12 eV and work of separation 2.18 J/m², with a bare ionisation energy of 7.44 eV for Zr₃GeO₈ and Cr–O nearest across (its joined cell's furthest atom, of O, moved 0.86 Å)", "in the same DFT with Zr₃GeO₈ ending in O, ZrO at 0.6 Å, ZrO at 1.5 Å, O at 1.8 Å (the cut goes through a plane of O₂, and leaves it partly filled, with O), which ranks 0.12 J/m² behind: electron barrier 1.21 eV, hole barrier 4.50 eV, dipole +1.27 eV and work of separation 2.29 J/m², with a bare ionisation energy of 7.89 eV for Zr₃GeO₈ and Cr–O nearest across (its joined cell's furthest atom, of O, moved 1.20 Å; less sure, for a rearranged joined cell)", "another pair of endings ties with the first, in this ranking or in the potential's alone, so its values could have come first"], "bonding": "shortest distance across 1.95 Å (Cr–O, the film's atom first); contacts within 1.17 times their covalent radii and 0.7 Å of both atoms' shortest: Cr–O 13.8 per nm² at 1.95–2.25 Å, Cr–Zr 5.2 per nm² at 2.46–2.79 Å", "structure": {"cell_A": [[5.009, 0.0, 0.0], [0.0, 11.592, 0.0], [0.0, 0.0, 43.2]], "symbols": "O Zr O O Zr O O Ge O O Zr O O Zr O O Zr O O Ge O O Zr O O Zr O O Zr O O Ge O O Zr O O Zr O O Zr O O Ge O O Zr O O Zr O O Zr O O Ge O O Zr O O Zr O O Zr O O Ge O O Zr O O Zr O O Zr O O Ge O O Zr O O Zr O O Zr O O Ge O O Zr O Al Cr C Cr Al Cr C Cr Al Cr C Cr Al Cr C Cr Al Cr C Cr Al Cr C Cr Al Cr C Cr Al Cr C Cr Al Cr C Cr Al Cr C Cr Al Cr C Cr Al Cr C Cr Al Cr C Cr Al Cr C Cr Al Cr C Cr Al Cr C Cr", "substrate_atoms": 96, "positions_from_the_learned_potential_A": [[1.46, 1.52, 6.77], [0.29, 3.01, 7.43], [0.95, 4.84, 7.1], [3.69, 4.41, 8.11], [2.46, 0.46, 8.14], [4.07, 1.76, 8.6], [1.43, 2.84, 9.06], [2.61, 4.14, 9.46], [1.48, 5.36, 10.02], [1.53, 0.38, 10.03], [5.0, 1.65, 10.54], [3.62, 3.61, 10.79], [0.96, 3.16, 11.57], [0.01, 5.1, 11.69], [3.49, 1.23, 11.85], [1.07, 0.77, 12.57], [2.5, 2.74, 12.81], [4.02, 4.03, 13.29], [1.44, 4.87, 13.38], [0.0, 0.39, 13.94], [3.94, 1.69, 14.5], [1.52, 2.54, 14.59], [0.0, 3.82, 15.07], [1.07, 0.0, 15.31], [0.99, 5.34, 16.03], [2.5, 1.47, 16.2], [3.49, 3.39, 16.37], [1.07, 2.93, 17.09], [2.5, 4.91, 17.33], [1.52, 0.39, 17.8], [3.94, 1.24, 17.9], [0.0, 2.55, 18.46], [3.99, 3.86, 19.06], [1.55, 4.74, 19.16], [2.46, 0.22, 19.55], [1.16, 2.13, 19.73], [3.54, 1.64, 20.63], [2.54, 3.61, 20.66], [3.6, 5.53, 20.97], [1.2, 5.09, 21.66], [4.99, 1.18, 21.96], [1.48, 2.5, 22.12], [3.94, 3.41, 22.45], [0.23, 4.51, 23.02], [1.87, 0.28, 23.87], [4.48, 1.44, 23.99], [2.6, 2.24, 23.8], [1.48, 3.97, 24.16], [3.97, 7.32, 6.77], [2.79, 8.81, 7.43], [3.45, 10.64, 7.1], [1.18, 10.21, 8.11], [4.97, 6.25, 8.14], [1.57, 7.55, 8.6], [3.94, 8.64, 9.06], [0.1, 9.93, 9.46], [3.98, 11.16, 10.02], [4.03, 6.18, 10.03], [2.49, 7.44, 10.54], [1.12, 9.4, 10.79], [3.47, 8.96, 11.57], [2.52, 10.9, 11.69], [0.98, 7.02, 11.85], [3.57, 6.56, 12.57], [0.0, 8.54, 12.81], [1.52, 9.82, 13.29], [3.94, 10.67, 13.38], [2.5, 6.18, 13.94], [1.44, 7.49, 14.5], [4.02, 8.34, 14.59], [2.5, 9.62, 15.07], [3.57, 5.8, 15.31], [3.49, 11.14, 16.03], [0.0, 7.26, 16.2], [0.99, 9.19, 16.37], [3.57, 8.73, 17.09], [0.0, 10.7, 17.33], [4.02, 6.19, 17.8], [1.44, 7.04, 17.9], [2.5, 8.35, 18.46], [1.46, 9.66, 19.07], [4.06, 10.55, 19.25], [0.0, 6.02, 19.55], [3.59, 7.94, 19.82], [0.99, 7.52, 20.65], [0.02, 9.44, 20.77], [1.11, 11.32, 21.04], [3.8, 10.86, 22.02], [2.52, 6.97, 21.85], [3.98, 8.29, 22.3], [1.37, 9.24, 22.65], [2.61, 10.37, 23.24], [4.4, 5.83, 23.85], [1.94, 6.89, 23.86], [0.17, 7.82, 23.87], [3.46, 9.67, 24.68], [3.52, 9.58, 36.43], [4.36, 11.03, 34.3], [0.19, 9.58, 33.27], [3.53, 9.58, 32.21], [4.36, 11.08, 30.19], [3.55, 9.6, 28.25], [0.24, 9.61, 27.19], [4.29, 10.9, 26.14], [3.52, 0.89, 36.43], [4.36, 2.33, 34.3], [0.19, 0.88, 33.27], [3.53, 0.88, 32.21], [4.37, 2.36, 30.12], [3.54, 0.93, 28.08], [0.2, 0.82, 27.03], [4.38, 2.18, 25.95], [1.02, 11.03, 36.43], [1.86, 0.88, 34.3], [2.69, 11.03, 33.27], [1.02, 11.03, 32.21], [1.86, 0.94, 30.15], [1.02, 11.06, 28.18], [2.7, 11.03, 27.2], [1.86, 0.74, 26.05], [3.52, 3.79, 36.43], [4.36, 5.23, 34.3], [0.19, 3.78, 33.27], [3.53, 3.78, 32.21], [4.38, 5.2, 30.11], [3.54, 3.8, 27.96], [0.1, 3.79, 26.83], [4.33, 5.43, 25.91], [1.02, 2.34, 36.43], [1.86, 3.78, 34.3], [2.69, 2.33, 33.27], [1.02, 2.33, 32.21], [1.85, 3.79, 30.09], [0.99, 2.36, 27.99], [2.69, 2.3, 26.97], [1.83, 3.75, 26.03], [3.52, 6.69, 36.43], [4.36, 8.13, 34.3], [0.19, 6.68, 33.27], [3.53, 6.68, 32.21], [4.36, 8.09, 30.19], [3.55, 6.64, 28.08], [0.21, 6.74, 26.98], [4.29, 8.31, 26.18], [1.02, 5.24, 36.43], [1.86, 6.68, 34.3], [2.69, 5.23, 33.27], [1.02, 5.23, 32.21], [1.85, 6.62, 30.14], [1.0, 5.23, 27.94], [2.69, 5.27, 26.91], [1.95, 6.82, 25.97], [1.02, 8.13, 36.43], [1.86, 9.58, 34.3], [2.69, 8.13, 33.27], [1.02, 8.13, 32.21], [1.84, 9.57, 30.2], [1.0, 8.1, 28.16], [2.66, 8.11, 27.22], [1.96, 9.57, 26.19]], "relaxed_positions_A": [[1.46, 1.52, 6.77], [0.29, 3.01, 7.43], [0.95, 4.84, 7.1], [3.69, 4.41, 8.11], [2.46, 0.46, 8.14], [4.07, 1.76, 8.6], [1.43, 2.84, 9.06], [2.61, 4.14, 9.46], [1.48, 5.36, 10.02], [1.53, 0.38, 10.03], [5.0, 1.65, 10.54], [3.62, 3.61, 10.79], [0.96, 3.16, 11.57], [0.01, 5.1, 11.69], [3.49, 1.23, 11.85], [1.07, 0.77, 12.57], [2.5, 2.74, 12.81], [4.02, 4.03, 13.29], [1.44, 4.87, 13.38], [0.0, 0.39, 13.94], [3.94, 1.69, 14.5], [1.52, 2.54, 14.59], [0.0, 3.82, 15.07], [1.07, 0.0, 15.31], [0.99, 5.34, 16.03], [2.5, 1.47, 16.2], [3.49, 3.39, 16.37], [1.07, 2.93, 17.09], [2.5, 4.91, 17.33], [1.52, 0.39, 17.8], [3.94, 1.24, 17.9], [0.0, 2.55, 18.46], [3.96, 3.85, 19.03], [1.52, 4.74, 19.11], [2.46, 0.22, 19.58], [1.18, 2.14, 19.69], [3.56, 1.64, 20.59], [2.52, 3.62, 20.65], [3.54, 5.56, 20.94], [1.12, 5.08, 21.6], [4.97, 1.18, 21.99], [1.49, 2.47, 22.09], [3.93, 3.41, 22.39], [0.18, 4.51, 22.99], [1.86, 0.28, 23.89], [4.47, 1.48, 23.94], [2.59, 2.27, 23.81], [1.46, 4.01, 24.08], [3.97, 7.32, 6.77], [2.79, 8.81, 7.43], [3.45, 10.64, 7.1], [1.18, 10.21, 8.11], [4.97, 6.25, 8.14], [1.57, 7.55, 8.6], [3.94, 8.64, 9.06], [0.1, 9.93, 9.46], [3.98, 11.16, 10.02], [4.03, 6.18, 10.03], [2.49, 7.44, 10.54], [1.12, 9.4, 10.79], [3.47, 8.96, 11.57], [2.52, 10.9, 11.69], [0.98, 7.02, 11.85], [3.57, 6.56, 12.57], [0.0, 8.54, 12.81], [1.52, 9.82, 13.29], [3.94, 10.67, 13.38], [2.5, 6.18, 13.94], [1.44, 7.49, 14.5], [4.02, 8.34, 14.59], [2.5, 9.62, 15.07], [3.57, 5.8, 15.31], [3.49, 11.14, 16.03], [0.0, 7.26, 16.2], [0.99, 9.19, 16.37], [3.57, 8.73, 17.09], [0.0, 10.7, 17.33], [4.02, 6.19, 17.8], [1.44, 7.04, 17.9], [2.5, 8.35, 18.46], [1.45, 9.65, 19.03], [4.05, 10.56, 19.21], [-0.01, 6.05, 19.61], [3.67, 7.97, 19.74], [1.03, 7.53, 20.63], [0.0, 9.43, 20.78], [1.09, 11.32, 21.02], [3.74, 10.85, 21.98], [2.47, 6.95, 21.98], [3.95, 8.27, 22.26], [1.36, 9.23, 22.64], [2.58, 10.37, 23.24], [4.34, 5.8, 23.83], [1.9, 6.85, 23.94], [0.13, 7.82, 23.91], [3.42, 9.65, 24.66], [3.47, 9.56, 36.43], [4.31, 11.0, 34.3], [0.14, 9.55, 33.27], [3.48, 9.55, 32.22], [4.31, 11.06, 30.19], [3.48, 9.56, 28.27], [0.19, 9.56, 27.2], [4.27, 10.86, 26.17], [3.47, 0.87, 36.43], [4.31, 2.31, 34.3], [0.14, 0.86, 33.27], [3.48, 0.86, 32.22], [4.32, 2.34, 30.14], [3.49, 0.91, 28.08], [0.14, 0.79, 27.0], [4.33, 2.21, 25.95], [0.97, 11.01, 36.43], [1.81, 0.86, 34.3], [2.64, 11.0, 33.27], [0.97, 11.0, 32.22], [1.82, 0.91, 30.16], [0.99, 11.04, 28.17], [2.66, 11.01, 27.19], [1.81, 0.76, 26.03], [3.47, 3.76, 36.43], [4.31, 5.21, 34.3], [0.14, 3.76, 33.27], [3.48, 3.76, 32.22], [4.32, 5.18, 30.13], [3.48, 3.77, 27.99], [0.07, 3.77, 26.89], [4.29, 5.33, 25.92], [0.97, 2.32, 36.43], [1.81, 3.76, 34.3], [2.64, 2.31, 33.27], [0.97, 2.31, 32.22], [1.81, 3.75, 30.12], [0.94, 2.31, 28.02], [2.64, 2.29, 26.95], [1.77, 3.74, 25.99], [3.47, 6.66, 36.43], [4.31, 8.1, 34.3], [0.14, 6.66, 33.27], [3.48, 6.66, 32.22], [4.3, 8.05, 30.19], [3.48, 6.61, 28.07], [0.15, 6.68, 27.01], [4.29, 8.24, 26.18], [0.97, 5.21, 36.43], [1.81, 6.66, 34.3], [2.64, 5.21, 33.27], [0.97, 5.21, 32.22], [1.82, 6.6, 30.16], [0.96, 5.2, 28.0], [2.65, 5.21, 26.92], [1.83, 6.71, 26.01], [0.97, 8.11, 36.43], [1.81, 9.55, 34.3], [2.64, 8.11, 33.27], [0.97, 8.1, 32.22], [1.77, 9.56, 30.21], [0.97, 8.07, 28.18], [2.61, 8.08, 27.16], [1.9, 9.55, 26.2]], "largest_force_eV_per_A": 0.048}, "run_times": ["structure search with the learned potential PET-MAD and D3 (160 atoms): 562 s on 16 vCPUs (Intel Xeon).", "r²SCAN+rVV10 potentials and edges of a bulk crystal in our DFT code (12 atoms): 9 s on 16 vCPUs (Intel Xeon).", "HSE06 band edges of a bulk crystal in our DFT code (12 atoms): 13 s on 16 vCPUs (AMD EPYC).", "r²SCAN+rVV10 relaxation of a slab in our DFT code, 7 runs (64 to 160 atoms): 51 to 908 s each on 16 vCPUs (AMD EPYC, Intel Xeon).", "r²SCAN+rVV10 single point of a slab in our DFT code, 7 runs (64 to 160 atoms): 31 to 592 s each on 16 vCPUs (AMD EPYC, Intel Xeon)."]}